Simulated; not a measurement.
{"series": "Ordered monolayers: R–COOH → RCOO* + ½ H₂; bare ZrN(100); 3.82 molecules per nm²", "what_changes": "the tail", "about": "These values are gathered from the members' own records, and the series may have further members that aren't given here. A pair of members is compared in the methods that have both. The methods disagree on it if two put it in opposite orders, each by more than any stated margin, and it's otherwise too close to tell if one is within that margin. Signs are counted likewise. A percentage is null where the mean size is within the margin. Agreement between methods doesn't show that they're right.", "quantities": [{"quantity": "the energy of the equation, per molecule, in eV", "methods_and_checks": ["Plane-wave PAW DFT in VASP 6.6.1, at 0 K with no vibrations. rev-vdW-DF2 relaxed the structures, and r²SCAN+rVV10, optB88-vdW and BEEF-vdW are single points on those. This slab is thin: with four more planes, one layer's change of work function went from 0.13 to 0.28 eV, and the energy moved by at most 0.05 eV (4%). These calculations missed our marks against measured monolayers, as their changes of work function are off by 69 to 87%, mostly too negative, and their energies are unchecked. A second, harder search of 55 random layers found a packing over 0.1 eV lower for 3 of them, by up to 0.3 eV (16%). It moved their changes of work function, which depend strongly on the packing, by about 0.14 eV (12%) on average, and by up to 1.6 eV."], "members": [{"member": "R = butyl", "rev-vdW-DF2": -3.19, "r²SCAN+rVV10": -3.44, "optB88-vdW": -3.52, "BEEF-vdW": -3.02}, {"member": "R = phenyl", "rev-vdW-DF2": -3.26, "r²SCAN+rVV10": -3.54, "optB88-vdW": -3.57, "BEEF-vdW": -3.1}, {"member": "R = octyl", "rev-vdW-DF2": -3.5, "r²SCAN+rVV10": -3.75, "optB88-vdW": -3.96, "BEEF-vdW": -3.33}, {"member": "R = 1H,1H,2H,2H-perfluorodecyl", "rev-vdW-DF2": -3.51, "r²SCAN+rVV10": -3.94, "optB88-vdW": -4.21, "BEEF-vdW": -3.57}, {"member": "R = dodecyl", "rev-vdW-DF2": -3.86, "r²SCAN+rVV10": -4.11, "optB88-vdW": -4.45, "BEEF-vdW": -3.62}, {"member": "R = octadecyl", "rev-vdW-DF2": -4.39, "r²SCAN+rVV10": -4.64, "optB88-vdW": -5.19, "BEEF-vdW": -4.08}], "agreement": {"margin": 0.1, "all methods": {"on_each_member's_sign": {"agree": 6, "disagree": 0}, "on_each_pair's_order": {"agree": 12, "disagree": 0, "too_close_to_tell": 3}}, "r²SCAN+rVV10 against rev-vdW-DF2": {"on_each_member's_sign": {"agree": 6, "disagree": 0}, "on_each_pair's_order": {"agree": 13, "disagree": 0, "too_close_to_tell": 2}, "mean_difference": -0.285, "mean_absolute_difference_as_percent_of_the_mean_size": 7.9, "mean_absolute_difference_in_changes_between_members_as_percent_of_their_mean_size": 12.7}, "optB88-vdW against rev-vdW-DF2": {"on_each_member's_sign": {"agree": 6, "disagree": 0}, "on_each_pair's_order": {"agree": 13, "disagree": 0, "too_close_to_tell": 2}, "mean_difference": -0.532, "mean_absolute_difference_as_percent_of_the_mean_size": 14.7, "mean_absolute_difference_in_changes_between_members_as_percent_of_their_mean_size": 47.2}, "BEEF-vdW against rev-vdW-DF2": {"on_each_member's_sign": {"agree": 6, "disagree": 0}, "on_each_pair's_order": {"agree": 12, "disagree": 0, "too_close_to_tell": 3}, "mean_difference": 0.165, "mean_absolute_difference_as_percent_of_the_mean_size": 5.1, "mean_absolute_difference_in_changes_between_members_as_percent_of_their_mean_size": 26.8}}}, {"quantity": "the change of work function, in eV", "methods_and_checks": ["Plane-wave PAW DFT in VASP 6.6.1, at 0 K with no vibrations. rev-vdW-DF2 relaxed the structures, and r²SCAN+rVV10, optB88-vdW and BEEF-vdW are single points on those. This slab is thin: with four more planes, one layer's change of work function went from 0.13 to 0.28 eV, and the energy moved by at most 0.05 eV (4%). These calculations missed our marks against measured monolayers, as their changes of work function are off by 69 to 87%, mostly too negative, and their energies are unchecked. A second, harder search of 55 random layers found a packing over 0.1 eV lower for 3 of them, by up to 0.3 eV (16%). It moved their changes of work function, which depend strongly on the packing, by about 0.14 eV (12%) on average, and by up to 1.6 eV."], "members": [{"member": "R = butyl", "rev-vdW-DF2": 0.16, "r²SCAN+rVV10": 0.27, "optB88-vdW": 0.21, "BEEF-vdW": 0.25}, {"member": "R = phenyl", "rev-vdW-DF2": -0.07, "r²SCAN+rVV10": 0.06, "optB88-vdW": -0.01, "BEEF-vdW": 0.03}, {"member": "R = octyl", "rev-vdW-DF2": 0.14, "r²SCAN+rVV10": 0.24, "optB88-vdW": 0.2, "BEEF-vdW": 0.24}, {"member": "R = 1H,1H,2H,2H-perfluorodecyl", "rev-vdW-DF2": 2.12, "r²SCAN+rVV10": 2.24, "optB88-vdW": 2.18, "BEEF-vdW": 2.24}, {"member": "R = dodecyl", "rev-vdW-DF2": 0.14, "r²SCAN+rVV10": 0.24, "optB88-vdW": 0.2, "BEEF-vdW": 0.24}, {"member": "R = octadecyl", "rev-vdW-DF2": 0.14, "r²SCAN+rVV10": 0.25, "optB88-vdW": 0.2, "BEEF-vdW": 0.25}], "agreement": {"margin": 0.3, "all methods": {"on_each_member's_sign": {"agree": 1, "disagree": 0, "too_close_to_tell": 5}, "on_each_pair's_order": {"agree": 5, "disagree": 0, "too_close_to_tell": 10}}, "r²SCAN+rVV10 against rev-vdW-DF2": {"on_each_member's_sign": {"agree": 1, "disagree": 0, "too_close_to_tell": 5}, "on_each_pair's_order": {"agree": 5, "disagree": 0, "too_close_to_tell": 10}, "mean_difference": 0.112, "mean_absolute_difference_as_percent_of_the_mean_size": 24.2, "mean_absolute_difference_in_changes_between_members_as_percent_of_their_mean_size": 1.9}, "optB88-vdW against rev-vdW-DF2": {"on_each_member's_sign": {"agree": 1, "disagree": 0, "too_close_to_tell": 5}, "on_each_pair's_order": {"agree": 5, "disagree": 0, "too_close_to_tell": 10}, "mean_difference": 0.0583, "mean_absolute_difference_as_percent_of_the_mean_size": 12.6, "mean_absolute_difference_in_changes_between_members_as_percent_of_their_mean_size": 0.5}, "BEEF-vdW against rev-vdW-DF2": {"on_each_member's_sign": {"agree": 1, "disagree": 0, "too_close_to_tell": 5}, "on_each_pair's_order": {"agree": 5, "disagree": 0, "too_close_to_tell": 10}, "mean_difference": 0.103, "mean_absolute_difference_as_percent_of_the_mean_size": 22.4, "mean_absolute_difference_in_changes_between_members_as_percent_of_their_mean_size": 1.6}}}]}